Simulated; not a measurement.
{"property": "local vibrational modes of a defect", "host": "crystalline InGaZnO₄, with Ga and Zn ordered in rows", "formula": "InGaZnO4", "defect": "Al on a site of Ga paired with an interstitial O", "symbol": "Al_Ga–O_i", "charge": "+2", "space_group_of_the_host": "P2/m", "series": ["Local modes of an interstitial O paired with another defect, in crystalline InGaZnO₄, with Ga and Zn ordered in rows", "Local modes of Al_Ga–O_i in crystalline InGaZnO₄, with Ga and Zn ordered in rows, by charge", "Local modes of Al_Ga–O_i(+2) across hosts"], "method": "Every value is calculated by DFT, and not measured, in the plane-wave PAW program VASP 6.6.1, and is in the meta-GGA r²SCAN unless it's under another method's name. The cell has 84 sites, on the lattice of r²SCAN in our DFT code, with one mean-value k-point, a cutoff of 500 eV and the PAW files Al, Ga_d_GW, In_d, O_GW_new and Zn_GW. Its charge has a uniform background, and its forces no correction for that. Each run began with a rough one in PBEsol, from neutral atoms, whose mismatch in charge can set off a BRMIX warning there. The form and spin that it starts from were the lowest at this charge in HSE06, in a search of many sites, shapes and spins in our DFT code, on an earlier build, in which this charge is stable for some Fermi levels. That leaves out states whose carrier spreads into the host's bands. Such a search misses a lower form in about 4% of cases. r²SCAN relaxed that start, and moved each light atom (O#2 and Al#1) by ±0.02 Å along three axes. The other force constants began as the perfect supercell's in r²SCAN, with guessed springs for new bonds. Those that a local mode needs were then calculated, by further moves along it, until at least 95% of it lay along calculated moves. That analysis is by our own code. To compare methods, the screened hybrid HSE06 and the GGAs PBEsol and RPBE were each set to relax the defect in that cell, and to move it there along the highest of those modes, up to three (only the highest of a degenerate set), allowing for a small change in their shape. All keep that one lattice. Each method's own would change its values. There is no dispersion term, spin–orbit coupling, temperature or zero-point expansion of the lattice.", "lab_check": "For modes of heavier atoms, r²SCAN passed a check against 45 measured lines in semiconductors, with none in an oxide. It found no mode for one. Its harmonic values of the rest were 2.0% off on average and 9% at worst, and its changes between defects in one host were 8% off, with the right sign in 269 of the 270 that were over 3%. HSE06 was about 2% off, and PBEsol and RPBE 3 to 4% too low. Over both H and heavier atoms, 45 isotope shifts were 4.6% off. Most of the measured lines were read in abstracts, reviews and tables, and no mode in a gap of the host's bands was among them.", "known_error": "In 95 defects in oxides, nitrides and other crystals with wide gaps, a cell of about twice this size changed local modes by 0.5% on average and 2.6% at most, but for one that relaxed otherwise. A 2×2×2 k-mesh changed those of about 120 defects by 0.2% on average and 3% at most. Harder PAW files at 950 eV changed 115 defects' modes by 0.5% on average and 7% at most. Moving every atom changed three defects' by at most 0.2%. A mode near a band's edge can count as local in one cell and not in another, and one can be missed if it's weakly localised, above all in a gap, or if it lies mostly on a displaced neighbour. Under 1,000 cm⁻¹ HSE06's values, which come from its forces, are now and then rough. ", "definitions": "A local mode here lies outside the perfect crystal's phonon bands (over 1% above their top, or in a gap and 2.5% clear of them), and has at least 30% of its kinetic energy on the light atoms and their neighbours. The defect's other atoms may have modes of their own, which are given apart, and only where they were calculated and lie over 2% above the bands. The point group is that of the atoms within about 3 Å of the defect, to 0.05 Å. Modes that it makes degenerate are given as one, at their mean, since the cell's shape and its k-points can split them, and can lower the point group too. Wavenumbers are harmonic unless they're called anharmonic, and are for each element's commonest isotope. Whether a mode shows in infrared absorption or Raman scattering isn't calculated. A light atom's force constants and own wavenumbers are with every other atom held, along its three principal axes, and aren't lines of a spectrum. Its quartiles are those of the wavenumbers among which its kinetic energy along that axis is shared once all atoms move. Inside the host's bands these are rough, since they rest mostly on the perfect crystal's force constants, and are no sharp lines. A small v is a vacancy.", "notes": ["In the search this charge was not stable in r²SCAN, so it may not occur in equilibrium.", "RPBE has no value for a mode that may mix strongly with others in that method, or that it found unstable."], "structure_in_r²SCAN": {"shape": "One Al lies 0.43 Å from a 5-fold site of Ga, with 5 O at 1.77 to 1.99 Å. One O lies between the sites, with 2 O at 1.44 to 1.48 Å and 1 In at 2.32 Å. Those two atoms are 2.37 Å apart. Of the host's other atoms, these have drawn together: In–O from 3.38 to 2.45 Å.", "point_group": "C1", "atoms_Å": {"Al#1": "0.000 0.000 0.000", "O#2": "0.899 1.059 1.922", "O#3": "-0.054 -0.023 1.988", "O#4": "1.511 0.936 0.584", "O#5": "0.225 -1.755 0.029", "O#6": "-1.409 1.078 0.032", "O#7": "0.322 0.181 -1.784", "In#8": "2.101 1.198 3.898", "O#9": "1.849 1.053 -4.162"}, "largest_force_left_eV/Å": 0.007}, "electrons_in_r²SCAN": {"net_spin_μB": 0, "least_gap_within_one_spin_at_the_k_point_eV": 2.74, "energies_of_other_net_spins_above_it_unrelaxed_eV": {"2 μB": 2.78}}, "top_of_the_host's_phonon_bands_in_r²SCAN": "697 cm⁻¹, from the force constants of a perfect cell of 168 sites. Those lack the long-range field of the longest longitudinal optical waves, which may lie higher, or in a gap. Without that field a gap among the optical bands can also close, and a mode in it then isn't listed.", "local_modes": [{"r²SCAN_wavenumber_cm⁻¹": 898, "degeneracy": 1, "lies": "29% above the host's phonon bands", "shares_of_its_kinetic_energy": {"O#2": 0.59, "O#3": 0.28, "O#4": 0.11}, "moves_for_a_longest_of_1": {"Al#1": "0.00 -0.02 -0.08", "O#2": "0.41 0.70 0.59", "O#3": "-0.40 -0.56 -0.10", "O#4": "0.02 -0.18 -0.40", "O#5": "-0.01 0.06 0.02"}, "changes_of_bonds_with_those_moves": {"O#2–O#3": 1.44, "O#2–O#4": 0.8, "O#2–In#8": -0.77, "Al#1–O#7": -0.12, "Al#1–O#4": -0.16}, "isotopes_in_r²SCAN": [{"change": "¹⁸O in place of ¹⁶O at O#2", "wavenumber_cm⁻¹": 868, "shift_cm⁻¹": -29.6}, {"change": "¹⁸O in place of ¹⁶O at O#3", "wavenumber_cm⁻¹": 884, "shift_cm⁻¹": -13.4}], "by_method_cm⁻¹": {"r²SCAN": 898, "HSE06": 1012, "PBEsol": 869, "RPBE": 850}, "methods'_range_as_%_of_their_mean": 17.8}, {"r²SCAN_wavenumber_cm⁻¹": 784, "degeneracy": 1, "lies": "12% above the host's phonon bands", "shares_of_its_kinetic_energy": {"Al#1": 0.36, "O#5": 0.29, "O#6": 0.25}, "moves_for_a_longest_of_1": {"Al#1": "-0.40 0.75 0.01", "O#2": "0.00 0.03 0.04", "O#4": "-0.01 -0.05 -0.03", "O#5": "0.27 -0.96 0.04", "O#6": "0.64 -0.67 -0.04"}, "changes_of_bonds_with_those_moves": {"Al#1–O#5": 1.79, "Al#1–O#6": -1.69}, "by_method_cm⁻¹": {"r²SCAN": 784, "HSE06": 778, "PBEsol": 758, "RPBE": 783}, "methods'_range_as_%_of_their_mean": 3.4}, {"r²SCAN_wavenumber_cm⁻¹": 760, "degeneracy": 1, "lies": "9% above the host's phonon bands", "motion": "O#2 moves to and fro between O#3 and O#4, lengthening one distance as it shortens the other: an asymmetric stretch.", "shares_of_its_kinetic_energy": {"O#2": 0.51, "O#4": 0.21, "O#3": 0.2}, "moves_for_a_longest_of_1": {"Al#1": "-0.09 -0.08 0.06", "O#2": "-0.54 -0.21 0.81", "O#3": "0.37 0.44 -0.24", "O#4": "0.17 -0.17 -0.61", "O#5": "0.05 0.09 -0.04", "O#6": "0.09 -0.01 -0.01", "O#7": "0.08 0.05 0.00", "O#9": "0.00 -0.01 0.17"}, "changes_of_bonds_with_those_moves": {"O#2–O#3": -1.14, "O#2–O#4": 1.58, "O#2–In#8": -0.4, "Al#1–O#5": -0.15, "Al#1–O#6": -0.11, "Al#1–O#7": 0.1, "Al#1–O#3": -0.32}, "isotopes_in_r²SCAN": [{"change": "¹⁸O in place of ¹⁶O at O#2", "wavenumber_cm⁻¹": 739, "shift_cm⁻¹": -20.3}], "by_method_cm⁻¹": {"r²SCAN": 760, "HSE06": 921, "PBEsol": 719}, "methods'_range_as_%_of_their_mean": 25.2}, {"r²SCAN_wavenumber_cm⁻¹": 734, "degeneracy": 1, "lies": "5% above the host's phonon bands, but so near them that the longest longitudinal optical waves, which the cell lacks, may reach it", "motion": "It's mostly a motion of other atoms, with under a tenth of its kinetic energy on O#2 and Al#1.", "shares_of_its_kinetic_energy": {"O#7": 0.4, "O#9": 0.21, "O#6": 0.13, "O#5": 0.12, "Al#1": 0.04}, "moves_for_a_longest_of_1": {"Al#1": "0.05 0.02 0.22", "O#2": "0.07 0.06 -0.03", "O#3": "-0.09 -0.11 0.14", "O#4": "0.07 0.05 -0.02", "O#5": "0.17 -0.51 0.07", "O#6": "-0.37 0.44 0.07", "O#7": "0.57 0.34 -0.75", "O#9": "-0.04 -0.03 0.72"}, "changes_of_bonds_with_those_moves": {"O#2–O#3": 0.24, "Al#1–O#5": 0.55, "Al#1–O#6": 0.59, "Al#1–O#7": 1.07}}, {"r²SCAN_wavenumber_cm⁻¹": 719, "degeneracy": 1, "lies": "3% above the host's phonon bands, but so near them that the longest longitudinal optical waves, which the cell lacks, may reach it", "motion": "It's mostly a motion of other atoms, with under a tenth of its kinetic energy on O#2 and Al#1.", "shares_of_its_kinetic_energy": {"O#9": 0.38, "O#6": 0.18, "O#5": 0.17, "Al#1": 0.03, "O#2": 0.03}, "moves_for_a_longest_of_1": {"Al#1": "0.17 0.09 -0.05", "O#2": "-0.12 -0.04 0.22", "O#3": "0.07 0.07 0.11", "O#4": "0.06 -0.03 -0.17", "O#5": "0.21 -0.62 0.05", "O#6": "-0.45 0.51 0.05", "O#7": "0.04 0.02 -0.09", "O#9": "0.01 0.00 -1.00"}, "changes_of_bonds_with_those_moves": {"O#2–O#3": -0.21, "O#2–O#4": 0.43, "O#2–In#8": -0.13, "Al#1–O#5": 0.71, "Al#1–O#6": 0.76, "Al#1–O#4": -0.19, "Al#1–O#3": 0.16}, "isotopes_in_r²SCAN": [{"change": "¹⁸O in place of ¹⁶O at O#2", "wavenumber_cm⁻¹": 717, "shift_cm⁻¹": -2.0}, {"change": "¹⁸O in place of ¹⁶O at O#9", "no_value": "It then mixes with other modes, or no longer counts as local."}]}], "light_atoms_in_r²SCAN": [{"atom": "O#2", "neighbours_Å": {"O#3": 1.443, "O#4": 1.477, "In#8": 2.317}, "principal_axes": [{"axis": "0.35 0.64 0.68", "force_constant_eV/Å²": 31.6, "own_wavenumber_cm⁻¹": 733, "quartiles_cm⁻¹": [410, 900, 900]}, {"axis": "0.64 0.36 -0.67", "force_constant_eV/Å²": 20.0, "own_wavenumber_cm⁻¹": 583, "quartiles_cm⁻¹": [230, 720, 760]}, {"axis": "0.68 -0.68 0.29", "force_constant_eV/Å²": 5.05, "own_wavenumber_cm⁻¹": 293, "quartiles_cm⁻¹": [220, 300, 340]}]}, {"atom": "Al#1", "neighbours_Å": {"O#5": 1.77, "O#6": 1.774, "O#7": 1.822, "O#4": 1.871, "O#3": 1.989}, "principal_axes": [{"axis": "-0.45 0.89 0.05", "force_constant_eV/Å²": 31.2, "own_wavenumber_cm⁻¹": 561, "quartiles_cm⁻¹": [350, 440, 780]}, {"axis": "-0.65 -0.28 -0.70", "force_constant_eV/Å²": 22.2, "own_wavenumber_cm⁻¹": 473, "quartiles_cm⁻¹": [310, 470, 590]}, {"axis": "0.61 0.35 -0.71", "force_constant_eV/Å²": 18.8, "own_wavenumber_cm⁻¹": 435, "quartiles_cm⁻¹": [290, 350, 520]}]}], "bonds_by_method_Å": {"mean from O#2 to O#3 and O#4": {"r²SCAN": 1.46, "HSE06": 1.421, "PBEsol": 1.459, "RPBE": 1.476}, "mean from Al#1 to O#5, O#6 and O#7": {"r²SCAN": 1.789, "HSE06": 1.788, "PBEsol": 1.798, "RPBE": 1.791}}, "host_crystal": {"primitive_cell_Å": ["6.6346 0.0248 0.0275", "-1.6479 2.8543 0.0000", "1.6985 0.9806 8.6074"], "supercell_matrices": {"84 sites": [[1, 2, -1], [0, -2, -1], [-1, 2, 0]]}}, "run_times": ["r²SCAN relaxation, force constants and local modes, in VASP, in the small cell (85 atoms): 6,234 s on 16 vCPUs (AMD EPYC).", "HSE06 relaxation and displacements, in VASP, in the small cell (85 atoms): 4,515 s on 32 vCPUs (Intel Xeon).", "PBEsol relaxation and displacements, in VASP, in the small cell (85 atoms): 670 s on 16 vCPUs (AMD EPYC).", "RPBE relaxation and displacements, in VASP, in the small cell (85 atoms): 772 s on 16 vCPUs (AMD EPYC).", "r²SCAN single point at another spin, in VASP, in the small cell (85 atoms): 374 s on 16 vCPUs (Intel Xeon)."]}